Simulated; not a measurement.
{"series": "Re clusters on Ta(110)", "what_changes": "the number of atoms", "about": "These values are gathered from the members' own records, and the series may have further members that aren't given here. A pair of members is compared in the methods that have both. The methods disagree on it if two put it in opposite orders, each by more than any stated margin, and it's otherwise too close to tell if one is within that margin. Signs are counted likewise. A percentage is null where the mean size is within the margin. Agreement between methods doesn't show that they're right.", "quantities": [{"quantity": "binding of the last atom, against a lone adatom, in eV", "methods_and_checks": ["Slab DFT in our DFT code, on the lowest flat and heaped clusters that a search with learned potentials and DFT found. Each semilocal method relaxed those, and any hybrid's or VASP's values are single points. A positive binding is a gain. One that breaks or much stretches a bond of the slab counts as reacted, and is used only where no other was found, or where most clusters react. A cluster is heaped if an atom sits on top of others, or stands over 1.2 Å above one and clearly further from the slab, so an upright one counts. Any other is called flat, and can be tilted, puckered or even three-dimensional. Either may be a saddle. This method missed our own marks against measurements. In r²SCAN+rVV10, dimers' binding on metals had a median error of 47% (0.09 eV; always guessing the measured median gives 34%), too strong in 6 of 14, with the right sign in 10 of 11 changes over 0.1 eV. Lone atoms' binding, nearly all on metals, had a median error of 26% (0.53 eV; always guessing the measured median gives 15%), too strong in 21 of 26, with the right sign in 48 of 62 changes over 0.1 eV. Whether the flat cluster of six is the lower gave the observed wetting in 50 of 59 pairs, and wrongly said 'wets' in 9 and 'does not wet' in 0, while guessing that metals alone are wetted gets 50. No nitride, silica or passivated face was among these. The search can miss a form's lowest cluster, and the slab, its mesh or a sheet's cell can be too small. A search of twice the effort from another seed, on 25 random pairs whose surface mostly stays intact, ended over 0.1 eV lower for 8 of 129 structures and as much higher for 1 (by at most 1.2 eV, or 11% of that one's binding against free atoms). It found 6 forms that the first hadn't, and missed 3. With a denser mesh (and a metal one layer thicker) or a wider sheet, the binding per atom of 12 clusters of four against free atoms moved by at most 0.09 eV (2%). Heaped less flat moved by at most 0.11 eV (10% of its mean size), but for one case whose new search missed the lowest heap, by 2.0 eV."], "members": [{"member": "2 atoms", "r²SCAN+rVV10": -0.14, "RPBE": -0.18, "PBEsol": -0.01}, {"member": "3 atoms", "r²SCAN+rVV10": 0.31, "RPBE": 0.24, "PBEsol": 0.44}, {"member": "4 atoms", "note": "Its own record lists doubts.", "r²SCAN+rVV10": 0.43, "RPBE": 0.2, "PBEsol": 0.55}, {"member": "5 atoms", "note": "Its own record lists doubts.", "r²SCAN+rVV10": 0.4, "RPBE": 0.34, "PBEsol": 0.53}, {"member": "6 atoms", "r²SCAN+rVV10": 0.72, "RPBE": 0.52, "PBEsol": 0.88}], "agreement": {"margin": 0.05, "all methods": {"on_each_member's_sign": {"agree": 4, "disagree": 0, "too_close_to_tell": 1}, "on_each_pair's_order": {"agree": 8, "disagree": 0, "too_close_to_tell": 2}}, "RPBE against r²SCAN+rVV10": {"on_each_member's_sign": {"agree": 5, "disagree": 0}, "on_each_pair's_order": {"agree": 8, "disagree": 0, "too_close_to_tell": 2}, "mean_difference": -0.12, "mean_absolute_difference_as_percent_of_the_mean_size": 30.0, "mean_absolute_difference_in_changes_between_members_as_percent_of_their_mean_size": 28.3}, "PBEsol against r²SCAN+rVV10": {"on_each_member's_sign": {"agree": 4, "disagree": 0, "too_close_to_tell": 1}, "on_each_pair's_order": {"agree": 9, "disagree": 0, "too_close_to_tell": 1}, "mean_difference": 0.134, "mean_absolute_difference_as_percent_of_the_mean_size": 33.5, "mean_absolute_difference_in_changes_between_members_as_percent_of_their_mean_size": 4.3}}}, {"quantity": "energy per atom over the bulk metal, in eV", "methods_and_checks": ["Slab DFT in our DFT code, on the lowest flat and heaped clusters that a search with learned potentials and DFT found. Each semilocal method relaxed those, and any hybrid's or VASP's values are single points. A positive binding is a gain. One that breaks or much stretches a bond of the slab counts as reacted, and is used only where no other was found, or where most clusters react. A cluster is heaped if an atom sits on top of others, or stands over 1.2 Å above one and clearly further from the slab, so an upright one counts. Any other is called flat, and can be tilted, puckered or even three-dimensional. Either may be a saddle. This method missed our own marks against measurements. In r²SCAN+rVV10, dimers' binding on metals had a median error of 47% (0.09 eV; always guessing the measured median gives 34%), too strong in 6 of 14, with the right sign in 10 of 11 changes over 0.1 eV. Lone atoms' binding, nearly all on metals, had a median error of 26% (0.53 eV; always guessing the measured median gives 15%), too strong in 21 of 26, with the right sign in 48 of 62 changes over 0.1 eV. Whether the flat cluster of six is the lower gave the observed wetting in 50 of 59 pairs, and wrongly said 'wets' in 9 and 'does not wet' in 0, while guessing that metals alone are wetted gets 50. No nitride, silica or passivated face was among these. The search can miss a form's lowest cluster, and the slab, its mesh or a sheet's cell can be too small. A search of twice the effort from another seed, on 25 random pairs whose surface mostly stays intact, ended over 0.1 eV lower for 8 of 129 structures and as much higher for 1 (by at most 1.2 eV, or 11% of that one's binding against free atoms). It found 6 forms that the first hadn't, and missed 3. With a denser mesh (and a metal one layer thicker) or a wider sheet, the binding per atom of 12 clusters of four against free atoms moved by at most 0.09 eV (2%). Heaped less flat moved by at most 0.11 eV (10% of its mean size), but for one case whose new search missed the lowest heap, by 2.0 eV."], "members": [{"member": "2 atoms", "r²SCAN+rVV10": 1.03, "RPBE": 0.82, "PBEsol": 1.18}, {"member": "3 atoms", "r²SCAN+rVV10": 0.9, "RPBE": 0.71, "PBEsol": 1.03}, {"member": "4 atoms", "note": "Its own record lists doubts.", "r²SCAN+rVV10": 0.81, "RPBE": 0.67, "PBEsol": 0.93}, {"member": "5 atoms", "note": "Its own record lists doubts.", "r²SCAN+rVV10": 0.76, "RPBE": 0.61, "PBEsol": 0.87}, {"member": "6 atoms", "r²SCAN+rVV10": 0.67, "RPBE": 0.55, "PBEsol": 0.77}], "agreement": {"margin": 0.04, "all methods": {"on_each_member's_sign": {"agree": 5, "disagree": 0}, "on_each_pair's_order": {"agree": 9, "disagree": 0, "too_close_to_tell": 1}}, "RPBE against r²SCAN+rVV10": {"on_each_member's_sign": {"agree": 5, "disagree": 0}, "on_each_pair's_order": {"agree": 9, "disagree": 0, "too_close_to_tell": 1}, "mean_difference": -0.162, "mean_absolute_difference_as_percent_of_the_mean_size": 19.4, "mean_absolute_difference_in_changes_between_members_as_percent_of_their_mean_size": 26.7}, "PBEsol against r²SCAN+rVV10": {"on_each_member's_sign": {"agree": 5, "disagree": 0}, "on_each_pair's_order": {"agree": 10, "disagree": 0}, "mean_difference": 0.122, "mean_absolute_difference_as_percent_of_the_mean_size": 14.6, "mean_absolute_difference_in_changes_between_members_as_percent_of_their_mean_size": 14.0}}}, {"quantity": "heaped less flat, for the whole cluster (positive if flat is lower), in eV", "methods_and_checks": ["Slab DFT in our DFT code, on the lowest flat and heaped clusters that a search with learned potentials and DFT found. Each semilocal method relaxed those, and any hybrid's or VASP's values are single points. A positive binding is a gain. One that breaks or much stretches a bond of the slab counts as reacted, and is used only where no other was found, or where most clusters react. A cluster is heaped if an atom sits on top of others, or stands over 1.2 Å above one and clearly further from the slab, so an upright one counts. Any other is called flat, and can be tilted, puckered or even three-dimensional. Either may be a saddle. This method missed our own marks against measurements. In r²SCAN+rVV10, dimers' binding on metals had a median error of 47% (0.09 eV; always guessing the measured median gives 34%), too strong in 6 of 14, with the right sign in 10 of 11 changes over 0.1 eV. Lone atoms' binding, nearly all on metals, had a median error of 26% (0.53 eV; always guessing the measured median gives 15%), too strong in 21 of 26, with the right sign in 48 of 62 changes over 0.1 eV. Whether the flat cluster of six is the lower gave the observed wetting in 50 of 59 pairs, and wrongly said 'wets' in 9 and 'does not wet' in 0, while guessing that metals alone are wetted gets 50. No nitride, silica or passivated face was among these. The search can miss a form's lowest cluster, and the slab, its mesh or a sheet's cell can be too small. A search of twice the effort from another seed, on 25 random pairs whose surface mostly stays intact, ended over 0.1 eV lower for 8 of 129 structures and as much higher for 1 (by at most 1.2 eV, or 11% of that one's binding against free atoms). It found 6 forms that the first hadn't, and missed 3. With a denser mesh (and a metal one layer thicker) or a wider sheet, the binding per atom of 12 clusters of four against free atoms moved by at most 0.09 eV (2%). Heaped less flat moved by at most 0.11 eV (10% of its mean size), but for one case whose new search missed the lowest heap, by 2.0 eV."], "members": [{"member": "4 atoms", "note": "Its own record lists doubts.", "r²SCAN+rVV10": 2.34, "RPBE": 1.95, "PBEsol": 2.19}, {"member": "5 atoms", "note": "Its own record lists doubts.", "r²SCAN+rVV10": 2.21, "RPBE": 1.92, "PBEsol": 2.07}, {"member": "6 atoms", "r²SCAN+rVV10": 2.04, "RPBE": 1.63, "PBEsol": 1.95}], "agreement": {"margin": 0.05, "all methods": {"on_each_member's_sign": {"agree": 3, "disagree": 0}, "on_each_pair's_order": {"agree": 2, "disagree": 0, "too_close_to_tell": 1}}, "RPBE against r²SCAN+rVV10": {"on_each_member's_sign": {"agree": 3, "disagree": 0}, "on_each_pair's_order": {"agree": 2, "disagree": 0, "too_close_to_tell": 1}, "mean_difference": -0.363, "mean_absolute_difference_as_percent_of_the_mean_size": 16.5, "mean_absolute_difference_in_changes_between_members_as_percent_of_their_mean_size": 40.0}, "PBEsol against r²SCAN+rVV10": {"on_each_member's_sign": {"agree": 3, "disagree": 0}, "on_each_pair's_order": {"agree": 3, "disagree": 0}, "mean_difference": -0.127, "mean_absolute_difference_as_percent_of_the_mean_size": 5.8, "mean_absolute_difference_in_changes_between_members_as_percent_of_their_mean_size": 20.0}}}]}